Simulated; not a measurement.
{"film": "amorphous InGaZnO₄", "defect": "an oxygen vacancy", "series": "Oxygen vacancies in amorphous InGaZnO₄, from site to site", "method": "Plane-wave PAW DFT in our DFT code, at the one k-point (¼, ¼, ¼) and at the film's own fixed lattice. r²SCAN found the structures, with the middle of a smooth cutoff at 330 eV in the searches and then at 540 eV. HSE06, DD-PBE0 and HISS are single points at those structures, at 510 eV. DD-PBE0 has 1/ε∞ = 0.276 of exact exchange, by the film's calculated ε∞, and HISS is a double range-separated hybrid. An even number of electrons was relaxed without spin, and then tested for a lower magnetic state in r²SCAN, but in the hybrids only at saddles with a narrow gap. \"HSE06, relaxed\" is no single point, but has each structure converged again in HSE06. At each charge DFT relaxed starting structures about the site, and for a full shell that stayed there a learned potential proposed more. The lowest form at the site was taken, which needn't be the lowest in the cell. Where hops were searched, it then settled, step by step, into any lower minimum that it reaches with its electrons kept, either over less than 0.2 eV or, if that minimum is no hop away, by a way no higher than its lowest hop. Values are for the settled form unless they say otherwise. A vacancy lies at that O site of the perfect film which is left over when all O are matched to those by the least movement, so it can move while trapped electrons stay on some of the same metals. An ionised one often settles at another site, and its main level then includes that move. Annealing, which wasn't done, would let an ionised one find lower sites and the glass close up further about it, and so raise its levels. A hop moves an O or H by over 1.5 Å to another site, or changes what an H is bonded to. It keeps any trapped electrons at every minimum and saddle on its way, and in r²SCAN has a barrier back of at least 0.15 eV. Its barrier is r²SCAN's highest saddle over the start, with no zero-point energy or correction for images. Where it has several, those within 0.1 eV of that one were tested too, and some lower ones, as where its prefactor is large. Its rate adds the waiting time over any of them that lengthens the wait by a quarter or more in some method. An untested one may still be the slowest. A rate is along that one way, and counts no time in any minimum but the start. A hop's end may fall further. A single hop may be undone, so these aren't the activation energies of diffusion. Climbing-image nudged elastic bands (NEBs) ran towards the likeliest neighbouring minima. A saddle was sought at each hump, and any that converged was relaxed down both sides, until saddles, or NEBs with no hump, joined the two ends, or a few rounds had run. The lowest hops found are given, with each sort of end in turn. Rates are from harmonic transition-state theory with quantum modes and no thermal expansion, times Skodje and Truhlar's tunnelling factor for a parabolic barrier. A prefactor is one saddle's rate divided by exp(−barrier/kT), so it includes the zero-point energy, which the barrier leaves out. Every method's rate has r²SCAN's prefactor, in which any other mode within 15 cm⁻¹ of zero counts as 15. The modes are the whole cell's, at the lower cutoff. Structures and charges are r²SCAN's. In, Ga and Zn count as bonded to O within 2.65, 2.35 and 2.5 Å, and to H within 2.45, 2.2 and 2.25. A bond to O is broken or made if it passes that by 0.15 Å on both sides. Coordinates are in Å from the O, the vacant site, the H or the middle of two H.", "film's_making": "The film is modelled by 8 cubic, periodic and stoichiometric cells of 168 atoms, with no surface and no hydrogen of their own. A learned potential cooled each from a melt, at 10 K/ps from 1,900 to 700 K, at no pressure. r²SCAN relaxed the cells to zero pressure, though a cube keeps a shear stress of about 1 GPa, and aged them: it put a vacancy (neutral, and +2) or a proton at each O, or a hydride beside each metal atom, relaxed, undid that and relaxed again, and kept any form that was over 0.04 eV lower with no O–O or metal–metal bond. A wider search can still find lower ones. A sputtered or ALD film isn't made so, and its structure may differ.", "known_errors": "At 34 sites r²SCAN's search was repeated with twice the effort and another seed. Of their 50 lowest barriers, 37 stayed within 0.05 eV. The rest moved by a median of 24%, and three several-fold, mostly as the defect began in another form. At the full cutoff and with opposite finite differences, 12 hops' r²SCAN prefactors moved by 0.08 of a decade (root mean square; 20%), but the harmonic approximation itself wasn't tested. Converged again in cells eight times as large, in r²SCAN at the lower cutoff, 61 barriers moved by 0.10 eV (root mean square; 12% of their mean), and most where the defect rearranges the film widely. Nine more had saddles whose filled level lay over r²SCAN's conduction edge or within 0.3 eV of it, and at least four of those ionised. Even with their electrons kept at the defect, the nine fell by 25% on average (17% in HSE06 at those structures), and two by over 75%. At the same structures, 31 r²SCAN barriers differed in VASP by 0.05 eV (root mean square; 6%). Against the RPA at the same structures, 36 barriers of defects with H were on average 12% lower in r²SCAN, and 7 to 8% in HSE06 and DD-PBE0, while HISS's scattered by 12%. For 24 of bare vacancies, the root mean square difference was 5% in HSE06 and DD-PBE0, 10% in r²SCAN and 14% in HISS. ", "lab_check": "We found no measured barrier or rate that is known to be this defect's, so these values are unchecked. Models of films' anneals and transistors' drift that were built on like calculations have missed their tests against measurements.", "cell": {"atoms": "In24 Ga24 Zn24 O96", "side_Å": 12.92, "film's_density_g/cm³": 5.84}, "site": "cell 3, site 151 (In3Zn), an O that was chosen at random, apart from its cell's others", "charges": [{"charge": "+2", "start": {"vacant_O_site_in_the_perfect_film": {"its_metals_(and_how_many_O_each_has)": "Zn at 1.97 Å (4 O), In at 2.06 Å (5 O), In at 2.20 Å (5 O), In at 2.21 Å (6 O)", "Bader_charge_e": -1.3, "electron's_potential_energy_over_the_mean_at_O_eV": -0.24}}, "search": "23 relaxations at neighbouring places, 74 NEBs and 72 saddles", "hops": [{"hop": "the vacancy moves", "saddles_on_the_way": 1, "film's_change": {"furthest_move": "O by 1.90 Å", "move_over_0.5_Å": "7 O, 3 Zn, 1 In and 1 Ga", "bonds_broken": "2 In–O, 2 Ga–O and 2 Zn–O", "bonds_made": "3 In–O, 1 Ga–O and 2 Zn–O"}, "saddle": {"its_unstable_mode_moves_most": "O", "moving_O's_metals": "Ga at 1.81 Å (4 O), Zn at 1.98 Å (4 O), In at 2.14 Å (6 O), Ga at 2.34 Å (6 O)", "atoms_within_3.5_Å_of_the_moving_O_xyz": "O 0.00 0.00 0.00; Ga -1.62 -0.42 0.70; Zn 0.54 1.78 -0.67; In 0.79 -1.96 0.37; Ga 0.58 0.81 2.11; O 0.36 2.40 1.15; O -1.38 -2.26 0.73; O -1.38 0.44 2.34; O 1.07 -1.29 2.41; O 2.64 -1.34 -0.20; O -0.98 2.54 -1.64; O 2.48 1.62 -1.19; O 2.75 1.06 1.77; O 0.03 -2.96 -1.77; O -3.43 -0.22 0.58", "imaginary_wavenumber_cm⁻¹": 66}, "end": {"metals_about_the_emptied_site": "InGaZn2"}, "end_over_the_start_eV": {"r²SCAN": -0.27, "HSE06": -0.45, "DD-PBE0": -0.53, "HISS": -0.92, "HSE06, relaxed": -0.44}, "barrier_eV": {"r²SCAN": 0.49, "HSE06": 0.47, "DD-PBE0": 0.43, "HISS": 0.3, "HSE06, relaxed": 0.48}, "barrier's_range_across_methods": {"eV": 0.2, "percent_of_their_mean": 46}, "zero-point_change_eV": 0.05, "rates": {"100 °C": {"prefactor_THz": 0.37, "log10_of_the_rate_per_second": {"r²SCAN": 4.9, "HSE06": 5.2, "DD-PBE0": 5.7, "HISS": 7.6, "HSE06, relaxed": 5.1}, "range_in_decades": 2.7}, "250 °C": {"prefactor_THz": 0.51, "log10_of_the_rate_per_second": {"r²SCAN": 6.9, "HSE06": 7.2, "DD-PBE0": 7.5, "HISS": 8.9, "HSE06, relaxed": 7.1}, "range_in_decades": 1.9}, "400 °C": {"prefactor_THz": 0.59, "log10_of_the_rate_per_second": {"r²SCAN": 8.1, "HSE06": 8.3, "DD-PBE0": 8.5, "HISS": 9.6, "HSE06, relaxed": 8.2}, "range_in_decades": 1.5}}}, {"hop": "the vacancy moves", "saddles_on_the_way": 5, "at_the_highest": "a rearrangement on the way", "film's_change": {"furthest_move": "O by 2.64 Å", "move_over_0.5_Å": "23 O, 8 In, 7 Zn and 7 Ga", "bonds_broken": "9 In–O, 3 Ga–O and 9 Zn–O", "bonds_made": "9 In–O, 2 Ga–O and 9 Zn–O"}, "saddle": {"its_unstable_mode_moves_most": "O", "moving_O's_metals": "Ga at 1.84 Å (5 O), In at 2.09 Å (5 O), In at 2.38 Å (6 O)", "atoms_within_3.5_Å_of_the_moving_O_xyz": "O 0.00 0.00 0.00; Ga 0.94 -0.57 1.48; In 1.47 -0.16 -1.47; In -2.01 -1.05 0.70; O -0.79 -0.90 2.39; O 2.64 -0.23 0.31; O -2.38 -0.46 -1.31; O 1.20 0.81 2.71; Ga 0.91 2.41 1.73; O 0.37 0.27 -3.27; O 1.94 -2.06 1.94; O -1.78 -2.92 -0.34", "imaginary_wavenumber_cm⁻¹": 56}, "end": {"metals_about_the_emptied_site": "In3Zn"}, "end_over_the_start_eV": {"r²SCAN": 0.74, "HSE06": 0.59, "DD-PBE0": 0.5, "HISS": 0.06, "HSE06, relaxed": 0.6}, "barrier_eV": {"r²SCAN": 1.69, "HSE06": 1.61, "DD-PBE0": 1.57, "HISS": 1.32, "HSE06, relaxed": 1.62}, "barrier's_range_across_methods": {"eV": 0.38, "percent_of_their_mean": 24}, "zero-point_change_eV": 0.11, "other_saddles_that_slow_it": [{"over_r²SCAN's_highest_eV": {"r²SCAN": -0.06, "HSE06": -0.19, "DD-PBE0": -0.24, "HISS": -0.38}, "imaginary_wavenumber_cm⁻¹": 100, "zero-point_change_eV": 0.16, "prefactor_THz": {"100 °C": 0.028, "250 °C": 0.071, "400 °C": 0.11}}], "rates": {"100 °C": {"prefactor_THz": 0.047, "log10_of_the_rate_per_second": {"r²SCAN": -12.3, "HSE06": -11.0, "DD-PBE0": -10.6, "HISS": -7.1, "HSE06, relaxed": -11.2}, "range_in_decades": 5.2}, "250 °C": {"prefactor_THz": 0.091, "log10_of_the_rate_per_second": {"r²SCAN": -5.5, "HSE06": -4.5, "DD-PBE0": -4.2, "HISS": -1.7, "HSE06, relaxed": -4.7}, "range_in_decades": 3.8}, "400 °C": {"prefactor_THz": 0.12, "log10_of_the_rate_per_second": {"r²SCAN": -1.7, "HSE06": -1.0, "DD-PBE0": -0.7, "HISS": 1.2, "HSE06, relaxed": -1.1}, "range_in_decades": 3.0}}, "notes": ["Its rates count the other saddle given too, while the barrier and the prefactor beside them are those of r²SCAN's highest alone. A height over it is from single points at both saddles, as the search left them, with spin tested only at a narrow gap. Relaxed HSE06 takes HSE06's."]}, {"hop": "the vacancy moves", "saddles_on_the_way": 6, "at_the_highest": "a rearrangement on the way", "film's_change": {"furthest_move": "O by 3.06 Å", "move_over_0.5_Å": "30 O, 9 Zn, 9 In and 8 Ga", "bonds_broken": "9 In–O, 5 Ga–O and 12 Zn–O", "bonds_made": "11 In–O, 4 Ga–O and 9 Zn–O"}, "saddle": {"its_unstable_mode_moves_most": "O", "moving_O's_metals": "Zn at 1.92 Å (3 O), Ga at 1.92 Å (4 O), Zn at 2.10 Å (5 O)", "atoms_within_3.5_Å_of_the_moving_O_xyz": "O 0.00 0.00 0.00; Zn 0.19 -1.90 0.17; Ga 1.19 1.37 0.62; Zn -1.64 1.24 -0.41; Zn -1.56 -0.06 2.36; O -0.61 1.22 -2.53; In 0.45 -0.58 -2.84; O 1.21 2.67 -0.64; O -2.36 1.26 1.39; O 1.76 -2.14 1.24; O 2.90 0.78 0.50; O 0.80 2.13 2.29; O -0.54 -3.27 -0.87; Ga -0.05 2.90 -1.93", "imaginary_wavenumber_cm⁻¹": 63}, "end": {"metals_about_the_emptied_site": "Zn4"}, "end_over_the_start_eV": {"r²SCAN": 0.31, "HSE06": 0.12, "DD-PBE0": 0.02, "HISS": -0.51, "HSE06, relaxed": 0.13}, "barrier_eV": {"r²SCAN": 1.86, "HSE06": 1.85, "DD-PBE0": 1.81, "HISS": 1.52, "HSE06, relaxed": 1.85}, "barrier's_range_across_methods": {"eV": 0.34, "percent_of_their_mean": 19}, "zero-point_change_eV": 0.09, "other_saddles_that_slow_it": [{"over_r²SCAN's_highest_eV": {"r²SCAN": -0.11, "HSE06": -0.15, "DD-PBE0": -0.16, "HISS": -0.2}, "imaginary_wavenumber_cm⁻¹": 113, "zero-point_change_eV": 0.11, "prefactor_THz": {"100 °C": 1.0, "250 °C": 2.2, "400 °C": 3.0}}], "rates": {"100 °C": {"prefactor_THz": 3.1, "log10_of_the_rate_per_second": {"r²SCAN": -12.7, "HSE06": -12.5, "DD-PBE0": -11.9, "HISS": -8.1, "HSE06, relaxed": -12.5}, "range_in_decades": 4.6}, "250 °C": {"prefactor_THz": 6.0, "log10_of_the_rate_per_second": {"r²SCAN": -5.3, "HSE06": -5.1, "DD-PBE0": -4.7, "HISS": -1.9, "HSE06, relaxed": -5.1}, "range_in_decades": 3.3}, "400 °C": {"prefactor_THz": 8.0, "log10_of_the_rate_per_second": {"r²SCAN": -1.2, "HSE06": -1.0, "DD-PBE0": -0.7, "HISS": 1.5, "HSE06, relaxed": -1.0}, "range_in_decades": 2.6}}, "notes": ["Its rates count the other saddle given too, while the barrier and the prefactor beside them are those of r²SCAN's highest alone. A height over it is from single points at both saddles, as the search left them, with spin tested only at a narrow gap. Relaxed HSE06 takes HSE06's."]}]}, {"charge": "0", "start": {"vacant_O_site_in_the_perfect_film": {"its_metals_(and_how_many_O_each_has)": "Zn at 1.97 Å (4 O), In at 2.06 Å (5 O), In at 2.20 Å (5 O), In at 2.21 Å (6 O)", "Bader_charge_e": -1.3, "electron's_potential_energy_over_the_mean_at_O_eV": -0.24}, "trapped_electrons": {"of_the_highest_filled_level": "In with 4 O has 20% (and gains 0.66 e), Zn with 3 O has 18% (and gains 0.45 e)", "closest_of_those_metals": "In–Zn at 2.57 Å, against 3.28 in the perfect film"}}, "search": "13 relaxations at neighbouring places, 24 NEBs and 26 saddles", "ionising": "It can give electrons to the conduction band. In r²SCAN the lowest such way found has its top 1.68 eV over the start. That is only an upper bound, and has no rate, since the band lies well over its true edge at this k-point.", "hops": [{"hop": "the vacancy moves", "saddles_on_the_way": 2, "film's_change": {"furthest_move": "O by 2.70 Å", "move_over_0.5_Å": "4 O and 1 In", "bonds_broken": "3 In–O and 1 Zn–O", "bonds_made": "4 In–O and 1 Zn–O"}, "saddle": {"its_unstable_mode_moves_most": "O", "moving_O's_metals": "In at 2.07 Å (4 O), Zn at 2.07 Å (4 O), In at 2.07 Å (5 O), In at 2.59 Å (5 O)", "atoms_within_3.5_Å_of_the_moving_O_xyz": "O 0.00 0.00 0.00; In 0.38 -1.00 -1.77; Zn -1.70 0.37 1.11; In 1.15 1.09 1.33; In -1.58 1.54 -1.36; O -0.40 0.15 2.65; O 2.18 1.83 -0.41; O -0.80 0.21 -2.94; O -0.77 -2.65 -1.33; O -2.76 -1.24 0.81; Ga -1.77 -2.69 0.28; O -0.58 -2.96 1.62", "imaginary_wavenumber_cm⁻¹": 156}, "end": {"trapped_electrons": {"of_the_highest_filled_level": "In with 5 O has 18% (and gains 0.55 e), In with 4 O has 10% (and gains 0.29 e), Zn with 4 O has 6% (and gains 0.10 e)", "closest_of_those_metals": "In–In at 3.21 Å, against 3.24 in the perfect film"}, "metals_about_the_emptied_site": "In3Zn"}, "end_over_the_start_eV": {"r²SCAN": 0.75, "HSE06": 0.8, "DD-PBE0": 0.82, "HISS": 0.85, "HSE06, relaxed": 0.78}, "barrier_eV": {"r²SCAN": 1.28, "HSE06": 1.43, "DD-PBE0": 1.5, "HISS": 1.62, "HSE06, relaxed": 1.44}, "barrier's_range_across_methods": {"eV": 0.33, "percent_of_their_mean": 23}, "zero-point_change_eV": 0.0, "rates": {"100 °C": {"prefactor_THz": 3.7, "log10_of_the_rate_per_second": {"DD-PBE0": -7.7, "HISS": -9.3}, "range_in_decades": 1.6}, "250 °C": {"prefactor_THz": 3.9, "log10_of_the_rate_per_second": {"DD-PBE0": -1.9, "HISS": -3.0}, "range_in_decades": 1.1}, "400 °C": {"prefactor_THz": 4.0, "log10_of_the_rate_per_second": {"DD-PBE0": 1.4, "HISS": 0.5}, "range_in_decades": 0.9}}, "notes": ["At the saddle, in r²SCAN, HSE06 and relaxed HSE06, the highest filled level lies over the conduction edge or within 0.3 eV of it, so in a larger cell the band may take its electrons.", "At the end, in r²SCAN, the highest filled level lies over the conduction edge or within 0.3 eV of it, so in a larger cell the band may take its electrons."]}]}], "note_on_the_runs": "A run of rough relaxations has up to four, with the time of all and the steps of the longest.", "run_times": ["rough r²SCAN relaxations of a search, in our DFT code, 11 runs (167 atoms): 36 to 637 s each on 8 vCPUs (AMD EPYC).", "rough r²SCAN bands, with their saddles and descents, in our DFT code, 98 runs (167 atoms): 92 to 2,345 s each on 8 vCPUs (AMD EPYC, Intel Xeon).", "r²SCAN saddle search and single point, in our DFT code, 5 runs (167 atoms): 241 to 460 s each on 8 vCPUs (AMD EPYC).", "single points in HSE06, DD-PBE0, HISS, with the search for lower states, in our DFT code (167 atoms): 43 s on one H100.", "HSE06 saddle search and single point, in our DFT code (167 atoms): 29 s on one H100.", "r²SCAN relaxation and single point, in our DFT code, 4 runs (167 atoms): 148 to 201 s each on 8 vCPUs (AMD EPYC).", "single points in HSE06, DD-PBE0, HISS, with the search for lower states, in our DFT code, 7 runs (167 atoms): 37 to 109 s each on one H200.", "HSE06 relaxation and single point, in our DFT code, 4 runs (167 atoms): 20 to 25 s each on one H200.", "the whole cell's rough r²SCAN force constants, by finite differences, in our DFT code, 5 runs (167 atoms): 162 to 200 s each on one H200.", "the whole cell's rough r²SCAN force constants, by finite differences, in our DFT code, 4 runs (167 atoms): 186 to 234 s each on one H100.", "HSE06 saddle search and single point, in our DFT code, 3 runs (167 atoms): 28 to 70 s each on one H200.", "single points in r²SCAN, HSE06, DD-PBE0, HISS, with the search for lower states, in our DFT code, 5 runs (167 atoms): 41 to 63 s each on one H100."]}